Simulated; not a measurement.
{"material": "Fm-3m Ni(111) on Pa-3 MgSe₂(110)", "family": "metals on semiconductors and insulators", "design": {"substrate": "MgSe2", "film": "Ni", "fit": 1}, "method": "One abrupt interface between two stoichiometric slabs in vacuum, at 0 K, with the film strained to the substrate. Indices are on the axes of each space group's standard setting. Each crystal was relaxed beforehand in r²SCAN+rVV10 in VASP. The learned potential PET-MAD ranked its faces and endings, and with D3 chose the arrangement, and but for magnetic metals and some other magnets set the film's thinning and inner displacements and each slab's far face, which DFT holds as they are. r²SCAN+rVV10 in our DFT code (PAW, 480 eV, dipole correction) relaxed up to 6 Å on each side of the interface, and the same atoms of each slab alone, for up to three pairs of endings. The values are those of the pair with the highest work of separation less the cost of its two cuts, which is the potential's less what the bare slabs gain in DFT. Band edges are those of the unstrained bulk crystals in HSE06, plus any spin–orbit shift from r²SCAN in VASP, lined up by the atoms' potentials in each slab's middle, and followed to the interface along any field there.", "check_against_measurements": {"summary": "The barriers were compared with published measurements on 249 pairs, whatever face was measured and with a pair's two barriers related by its measured gap, and were 0.45 eV off for electrons and 0.53 for holes (root mean square), with the largest misses on wide gaps. Their differences between two substrates under one metal beat predicting none, though for electrons only narrowly without the gaps of over 5 eV, but those between two metals on one substrate didn't: they were 0.44 eV off against 0.38, though 70% of those measured at 0.2 eV or more had the right sign. The works were compared with those of 62 pairs, mostly from liquid drops on ceramics or glass and then raised by 28% (the median by which the solid metals' calculated surface energies exceed their liquids' measured surface tensions), and were 0.76 J/m² too high on average, most of all on nitrides, SiC and diamond, and their differences were worse than predicting none (1.04 against 0.54 J/m²). The dipole is unchecked. Where two metals' barriers were calculated to differ by 0.65 eV or more, the measured difference was typically a third of that, so a ranking of metals is the calculation's, and may not hold in real contacts. The 25 electron barriers that were calculated at 0.6 eV or less, with 1.5 eV or more for holes, were 0.5 eV too low on average. About a fifth of the library was added after this comparison: most of its magnets, ordered alloys and semimetals, every crystal of over 24 atoms, and those with Pr, Nd or a noble gas. Eleven electron barriers with those metals, seven of them Cr's, were then 0.77 eV off, or 0.43 without Cr on BN, which was 2.2 eV too low. Three more were stopped unfinished.", "properties": {"electron barrier": {"bar": "missed, with an error in a change of substrate of 0.63 eV, against a bar of 0.40 and 1.31 for predicting no change", "least_change_taken_as_resolved": "0.65 eV"}, "hole barrier": {"bar": "missed, with an error in a change of substrate of 0.80 eV, against a bar of 0.40 and 1.71 for predicting no change", "least_change_taken_as_resolved": "0.8 eV"}}, "failed": {"a barrier's change between two metals on one substrate": "an error of 0.44 eV, against a bar of 0.40 and 0.38 for predicting no change", "work of separation": "an error in a change of 1.04 J/m², against a bar of 0.45 and 0.54 for predicting no change"}}, "known_limit": "Against measurements of liquid metals on crystals with a gap, this method's works of separation did worse than predicting no change. They are those of ideal, clean faces, and can be many times the measured ones, above all on diamond, SiC and nitrides.", "warnings": ["Nothing tests how far the two crystals would react in time, or whether this interface could be grown. Other faces, endings or oxygen contents can give very different values."], "caution": "Some of these results are doubtful; see the notes after them.", "substrate": {"formula": "MgSe2", "space_group": "Pa-3", "lattice_lengths_A": [6.441, 6.441, 6.441], "face": "(110)", "cells_in_the_ending": 1, "outer_planes_before_relaxing": "Se, Mg₂Se₂ at 1.0 Å, Se at 1.9 Å, Se at 2.3 Å", "on_the_relaxed_bare_face": "each element's outermost atom lies at a depth of 0.0 Å for Se and 1.3 Å for Mg", "hse06_gap_eV": 2.67, "r2scan_rvv10_gap_without_spin_orbit_coupling_eV": 2.09, "spin_orbit_coupling_included": true, "bare_ionisation_energy_eV": 6.1, "bare_electron_affinity_eV": 3.43}, "film": {"formula": "Ni", "space_group": "Fm-3m", "lattice_lengths_A": [3.469, 3.469, 3.469], "face": "(111)", "cells_in_the_ending": 1, "outer_planes_before_relaxing": "Ni, Ni at 2.0 Å", "note": "The lattice lengths are the unstrained crystal's, and the bare levels the strained film's.", "bare_work_function_eV": 4.91}, "fit": "11 cells of Ni(111) on 1 of MgSe₂(110), with [2-31] along [001], in 58.7 Å² and 114 atoms; the film is strained by +4.5% and −2.0% in the plane and −1.4% along its normal", "values": {"electron_barrier_eV": 1.48, "hole_barrier_eV": 1.19, "work_of_separation_J_per_m2": 2.0, "shortest_distance_across_A": 2.2, "interface_dipole_eV": -0.0}, "standard_errors": {}, "definitions": {"electron_barrier_eV": "The substrate's conduction edge less the Fermi level.", "hole_barrier_eV": "The Fermi level less the substrate's valence edge.", "work_of_separation_J_per_m2": "The energy to part the interface into two relaxed slabs, with the film still strained.", "shortest_distance_across_A": "The shortest distance between an atom of the substrate and one of the film.", "interface_dipole_eV": "How far joining raises the film's levels against the substrate's, from where a common vacuum level puts them."}, "search": ["the learned potential PET-MAD, with D3's dispersion, relaxed 32 placings, and has a work of separation of 2.26 J/m² for this one", "MgSe₂ ends, before relaxing and in one cell of its face, in Se, Mg₂Se₂ at 1.0 Å, Se at 1.9 Å, Se at 2.3 Å", "in the search, ferromagnetic Ni kept its bulk's structure throughout"], "other_endings": [], "bonding": "shortest distance across 2.20 Å (Ni–Se, the film's atom first); contacts within 1.17 times their covalent radii and 0.7 Å of both atoms' shortest: Ni–Se 15.3 per nm² at 2.20–2.40 Å, Ni–Mg 6.8 per nm² at 2.65–2.73 Å", "structure": {"cell_A": [[6.441, 0.0, 0.0], [0.0, 9.109, 0.0], [0.0, 0.0, 43.2]], "symbols": "Se Mg Mg Se Se Se Se Mg Mg Se Se Se Se Mg Mg Se Se Se Se Mg Mg Se Se Se Se Mg Mg Se Se Se Se Mg Mg Se Se Se Se Mg Mg Se Se Se Se Mg Mg Se Se Se Ni Ni Ni Ni Ni Ni Ni Ni Ni Ni Ni Ni Ni Ni Ni Ni Ni Ni Ni Ni Ni Ni Ni Ni Ni Ni Ni Ni Ni Ni Ni Ni Ni Ni Ni Ni Ni Ni Ni Ni Ni Ni Ni Ni Ni Ni Ni Ni Ni Ni Ni Ni Ni Ni Ni Ni Ni Ni Ni Ni Ni Ni Ni Ni Ni Ni", "substrate_atoms": 48, "positions_from_the_learned_potential_A": [[5.46, 2.26, 6.97], [3.3, 6.92, 8.39], [3.25, 2.3, 8.31], [5.72, 5.9, 7.9], [0.79, 7.77, 7.97], [0.57, 2.33, 8.79], [3.97, 0.1, 9.38], [6.4, 4.6, 10.18], [0.11, 9.1, 10.22], [2.47, 5.49, 10.34], [3.92, 3.62, 10.42], [2.55, 9.11, 11.32], [5.77, 6.84, 11.58], [3.22, 2.28, 12.57], [3.22, 6.83, 12.57], [5.76, 1.31, 12.57], [0.69, 3.25, 12.57], [0.69, 6.83, 13.55], [3.91, 4.55, 13.88], [0.0, 0.0, 14.85], [0.0, 4.55, 14.85], [2.53, 0.97, 14.85], [3.91, 8.14, 14.85], [2.53, 4.55, 15.82], [5.76, 2.28, 16.16], [3.22, 6.83, 17.13], [3.22, 2.28, 17.13], [5.76, 5.86, 17.13], [0.69, 7.8, 17.13], [0.69, 2.28, 18.1], [3.91, 0.0, 18.44], [6.44, 4.54, 19.44], [0.02, 0.03, 19.4], [2.52, 5.49, 19.32], [3.95, 3.59, 19.28], [2.58, 9.03, 20.43], [5.84, 6.91, 20.71], [3.21, 2.33, 21.48], [3.28, 6.64, 21.54], [5.7, 1.31, 21.73], [0.69, 3.2, 21.66], [0.82, 7.03, 22.65], [3.79, 4.44, 22.78], [0.03, 0.14, 24.0], [5.67, 5.38, 24.05], [2.32, 1.45, 24.55], [4.33, 7.71, 24.52], [1.6, 4.47, 24.65], [2.07, 6.88, 36.23], [1.1, 5.77, 34.26], [2.46, 5.5, 32.28], [2.07, 6.88, 30.31], [1.1, 5.77, 28.33], [2.46, 5.5, 26.35], [0.32, 8.53, 36.23], [5.78, 7.43, 34.26], [0.71, 7.15, 32.28], [0.32, 8.53, 30.31], [5.78, 7.43, 28.33], [0.71, 7.15, 26.35], [4.42, 7.7, 36.23], [3.44, 6.6, 34.26], [4.81, 6.32, 32.28], [4.42, 7.7, 30.31], [3.44, 6.6, 28.33], [4.81, 6.32, 26.35], [0.9, 1.91, 36.23], [6.37, 0.8, 34.26], [1.29, 0.53, 32.28], [0.9, 1.91, 30.31], [6.37, 0.8, 28.33], [1.29, 0.53, 26.35], [5.0, 1.08, 36.23], [4.03, 9.08, 34.26], [5.39, 8.81, 32.28], [5.0, 1.08, 30.31], [4.03, 9.08, 28.33], [5.39, 8.81, 26.35], [2.66, 0.25, 36.23], [1.68, 8.26, 34.26], [3.05, 7.98, 32.28], [2.66, 0.25, 30.31], [1.68, 8.26, 28.33], [3.05, 7.98, 26.35], [1.49, 4.39, 36.23], [0.51, 3.29, 34.26], [1.88, 3.01, 32.28], [1.49, 4.39, 30.31], [0.51, 3.29, 28.33], [1.88, 3.01, 26.35], [5.59, 3.56, 36.23], [4.61, 2.46, 34.26], [5.98, 2.18, 32.28], [5.59, 3.56, 30.31], [4.61, 2.46, 28.33], [5.98, 2.18, 26.35], [3.25, 2.74, 36.23], [2.27, 1.63, 34.26], [3.64, 1.36, 32.28], [3.25, 2.74, 30.31], [2.27, 1.63, 28.33], [3.64, 1.36, 26.35], [6.17, 6.05, 36.23], [5.2, 4.94, 34.26], [0.12, 4.67, 32.28], [6.17, 6.05, 30.31], [5.2, 4.94, 28.33], [0.12, 4.67, 26.35], [3.83, 5.22, 36.23], [2.86, 4.12, 34.26], [4.22, 3.84, 32.28], [3.83, 5.22, 30.31], [2.86, 4.12, 28.33], [4.22, 3.84, 26.35]], "relaxed_positions_A": [[5.46, 2.26, 6.97], [3.3, 6.92, 8.39], [3.25, 2.3, 8.31], [5.72, 5.9, 7.9], [0.79, 7.77, 7.97], [0.57, 2.33, 8.79], [3.97, 0.1, 9.38], [6.4, 4.6, 10.18], [0.11, 9.1, 10.22], [2.47, 5.49, 10.34], [3.92, 3.62, 10.42], [2.55, 9.11, 11.32], [5.77, 6.84, 11.58], [3.22, 2.28, 12.57], [3.22, 6.83, 12.57], [5.76, 1.31, 12.57], [0.69, 3.25, 12.57], [0.69, 6.83, 13.55], [3.91, 4.55, 13.88], [0.0, 0.0, 14.85], [0.0, 4.55, 14.85], [2.53, 0.97, 14.85], [3.91, 8.14, 14.85], [2.53, 4.55, 15.82], [5.76, 2.28, 16.16], [3.22, 6.83, 17.13], [3.22, 2.28, 17.13], [5.76, 5.86, 17.13], [0.69, 7.8, 17.13], [0.69, 2.28, 18.1], [3.91, 0.0, 18.44], [6.44, 4.54, 19.44], [0.01, 0.04, 19.4], [2.53, 5.49, 19.33], [3.93, 3.58, 19.29], [2.58, 9.04, 20.42], [5.83, 6.91, 20.67], [3.18, 2.31, 21.52], [3.29, 6.65, 21.56], [5.7, 1.33, 21.7], [0.67, 3.24, 21.69], [0.81, 7.01, 22.6], [3.79, 4.44, 22.78], [0.07, 0.14, 23.91], [5.72, 5.32, 23.98], [2.37, 1.41, 24.48], [4.38, 7.68, 24.52], [1.67, 4.65, 24.71], [1.97, 6.84, 36.28], [1.0, 5.74, 34.3], [2.36, 5.46, 32.33], [2.03, 6.87, 30.35], [1.09, 5.77, 28.39], [2.56, 5.58, 26.49], [0.21, 8.5, 36.28], [5.68, 7.39, 34.3], [0.6, 7.12, 32.33], [0.27, 8.53, 30.34], [5.79, 7.43, 28.37], [0.75, 7.16, 26.39], [4.31, 7.67, 36.28], [3.34, 6.57, 34.3], [4.7, 6.29, 32.33], [4.38, 7.71, 30.36], [3.45, 6.63, 28.4], [4.86, 6.31, 26.38], [0.8, 1.87, 36.28], [6.26, 0.77, 34.3], [1.19, 0.49, 32.33], [0.86, 1.89, 30.33], [6.36, 0.78, 28.32], [1.29, 0.5, 26.32], [4.9, 1.05, 36.28], [3.92, 9.05, 34.3], [5.29, 8.77, 32.33], [4.95, 1.07, 30.33], [4.02, 9.09, 28.36], [5.44, 8.83, 26.33], [2.56, 0.22, 36.28], [1.58, 8.22, 34.3], [2.95, 7.95, 32.33], [2.61, 0.23, 30.33], [1.67, 8.25, 28.33], [3.06, 7.98, 26.39], [1.39, 4.36, 36.28], [0.41, 3.25, 34.3], [1.78, 2.98, 32.33], [1.44, 4.37, 30.34], [0.51, 3.28, 28.35], [1.91, 2.97, 26.25], [5.48, 3.53, 36.28], [4.51, 2.43, 34.3], [5.87, 2.15, 32.33], [5.54, 3.55, 30.34], [4.61, 2.45, 28.34], [6.0, 2.19, 26.4], [3.14, 2.7, 36.28], [2.17, 1.6, 34.3], [3.53, 1.32, 32.33], [3.2, 2.72, 30.33], [2.26, 1.63, 28.33], [3.71, 1.38, 26.37], [6.07, 6.01, 36.28], [5.09, 4.91, 34.3], [0.02, 4.63, 32.33], [6.11, 6.02, 30.34], [5.17, 4.94, 28.35], [0.13, 4.67, 26.42], [3.73, 5.19, 36.28], [2.75, 4.08, 34.3], [4.12, 3.81, 32.33], [3.77, 5.2, 30.34], [2.83, 4.09, 28.35], [4.29, 3.86, 26.37]], "largest_force_eV_per_A": 0.044}, "notes_on_the_results": {"warnings": ["The crystals have begun to react or mix, and the values include that. These atoms have lost at least half of their shortest bonds to their own crystal, and are bonded to the other: 1 Se of MgSe₂ (from Mg to Ni)."]}, "run_times": ["structure search with the learned potential PET-MAD and D3 (114 atoms): 258 s on 16 vCPUs (AMD EPYC).", "r²SCAN+rVV10 potentials and edges of a bulk crystal in our DFT code (12 atoms): 12 s on 16 vCPUs (Intel Xeon).", "HSE06 band edges of a bulk crystal in our DFT code (12 atoms): 14 s on 16 vCPUs (AMD EPYC).", "r²SCAN+rVV10 relaxation of a slab in our DFT code, 3 runs (48 to 114 atoms): 49 to 1,448 s each on 16 vCPUs (AMD EPYC).", "r²SCAN+rVV10 single point of a slab in our DFT code (114 atoms): 649 s on 60 vCPUs (Intel Xeon).", "r²SCAN+rVV10 single point of a slab in our DFT code, 2 runs (48 to 66 atoms): 62 to 106 s each on 16 vCPUs (AMD EPYC)."]}